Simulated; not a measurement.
{"what": "One Ar atom of 25 eV hits Mo(110), with half a layer of O in threefold hollows (2×1), along the normal, as an ion from a plasma would", "aimed_at": "a point 0.1 Å from the highest Mo atom", "series": "Other records change one of the energy, the projectile, the angle, the aim and the surface.", "method": "Born–Oppenheimer dynamics on r²SCAN forces from plane-wave PAW DFT in VASP, at a cutoff of 400 eV, with the PAW files Mo_sv_GW, O_GW_new and Ar_GW, the Γ point, Gaussian smearing of 0.2 eV and no dipole correction. Our script moved the atoms by velocity Verlet, with a varying time step. The slab was relaxed in r²SCAN, to forces of 0.03 eV/Å, and starts at rest, with no thermal or zero-point motion. The Ar arrives as a neutral atom with 25 eV far from the surface, and stands for an ion that has been neutralised on its way in. The atoms at the slab's back are on weak springs, with friction and a mass of at least 16 daltons, so that they take up the shock as a deep solid would. Atoms over 5.4 Å to the side of the first contact have a weaker friction, which takes up what would have spread sideways, unless the projectile has touched them or they're off their sites. Spin-polarised states are tried as atoms come loose, but only for H and for those with two or more unpaired electrons when free, and not always for fast ones, which can be taken out from 1 Å beyond a bond's length. If a trial's state is lower, and the atom or group that gains the moment is loose, that gets the difference back as motion, having been pulled back by too high a state. Otherwise the difference is lost. Whatever comes clear of the slab is taken out of the cell, and its energy is corrected for the rest of its way by calculating it and the slab apart. The run ends 60 fs after the last atom had 1 eV or was on its way out, or at a limit of time or steps. It goes on for up to 510 fs after the hardest collision while a halogen, or a projectile heavier than He, is driven in and most of the energy is potential, since it may then rebound. If a bond has changed, an atom other than H is over 2 Å from its place, or the slab has gained or lost an atom, it's then relaxed with its back held, which is a sudden quench.", "surface": "The slab was cut from the bulk crystal, with 4 atomic layers. The lowest 2 are held at the bulk's places. The pattern of O is borrowed from W(110). For this impact it was repeated sideways, to 1.62 times the area and thickened by 2.2 Å of its crystal. The cell is Mo₁₃₀O₁₃, over 182 Å², and 10.0 Å thick. Here only 26 atoms count as its back, and the rest are free.", "known_errors": "This is one trajectory, and no yield or mean. The first collision changes smoothly with the aim and the energy, but what leaves and what damage stays can change wholly with a shift of a few tenths of an Å, as a real surface's vibrations would bring. The surface is undamaged, where one under a plasma is soon disordered. The electrons stay in their ground state, so an ion's neutralisation energy and any heating of the electrons are left out. Along the part of its path that lies no more than 1 Å outside the slab, Lindhard and Scharff's formula puts the projectile's loss to them at 0.9 eV (4% of its energy), which is only a rough guide for so slow an atom. The usual cells' sizes and frictions were tested with the learned potential NEP89 and a ZBL repulsion, on 780 impacts of Ar at 25 to 75 eV on 13 surfaces, against cells of about 800 to 1,500 atoms, which for the amorphous ones were wider but no deeper. The projectile's fate was the same in 97%, and the energy that it kept differed by a mean 0.4% of the impact's. Where either cell lost an atom off its top, both lost as many in about 70%. The counts of broken bonds differed by 28% of their mean. This sort of impact hasn't been checked against measurements.", "depths": "Depths count down from the host's top, which is the highest atom of its own elements in the slab at rest, outside any loose molecule, and are negative above that. Bonds are judged by distance.", "first_atoms_near_the_line_of_flight_in_r²SCAN": [{"atom": "O", "depth_Å": -1.12, "off_the_line_by_Å": 1.77, "bonded_to": "3 Mo", "its_shortest_bond_Å": 2.03, "Bader_charge_e": -1.08}, {"atom": "O", "depth_Å": -1.12, "off_the_line_by_Å": 1.78, "bonded_to": "3 Mo", "its_shortest_bond_Å": 2.03, "Bader_charge_e": -1.08}, {"atom": "Mo", "depth_Å": 0.0, "off_the_line_by_Å": 0.1, "bonded_to": "10 Mo and 2 O", "its_shortest_bond_Å": 2.04, "Bader_charge_e": 0.61}, {"atom": "Mo", "depth_Å": 2.27, "off_the_line_by_Å": 1.51, "bonded_to": "14 Mo", "its_shortest_bond_Å": 2.69, "Bader_charge_e": 0.04}], "outcome_in_r²SCAN": "The Ar is reflected, and keeps 8.24 eV (32.9% of its energy). Nothing else leaves within 338 fs. No bond is left broken or new.", "the_trajectory_in_r²SCAN": {"fs": 338, "steps": 138, "the_projectile's_greatest_depth_Å": -1.45, "its_closest_approaches_Å": {"Mo": 1.58, "O": 2.05}, "what_came_clear": [{"what": "Ar", "through": "the top", "clear_after_fs": 106, "kinetic_energy_far_away_eV": 8.24, "degrees_from_the_normal": 40, "turned_by_degrees": 140, "cost_of_the_rest_of_its_way_when_taken_out_eV": 0.01}], "greatest_kinetic_energy_of_one_of_the_slab's_atoms_eV": {"Mo": {"in_the_trajectory": 11.76, "from_a_head-on_collision_of_two_free_atoms": 20.75}, "O": {"in_the_trajectory": 1.58, "from_a_head-on_collision_of_two_free_atoms": 20.42}}, "where_the_energy_is_at_the_end_eV": {"the_motion_of_all_that_left": 8.24, "the_motion_of_all_that_stayed": 4.52, "potential_energy": 8.39, "taken_up_by_friction": 4.09, "lost_by_the_total's_error": -0.24}, "some_steps": {"columns": ["fs", "the projectile's depth, Å", "its kinetic energy, eV", "its nearest atom, Å", "the slab's kinetic energy, eV", "the potential energy, eV"], "rows": [[1.2, -4.19, 25.03, "O 3.55", 0.0, -0.03], [7.1, -3.54, 24.92, "O 3.00", 0.0, 0.03], [13.0, -2.89, 24.29, "O 2.51", 0.01, 0.65], [19.1, -2.24, 21.53, "O 2.15", 0.19, 3.22], [27.8, -1.53, 5.1, "Mo 1.60", 3.23, 16.75], [29.3, -1.47, 2.65, "Mo 1.58", 5.07, 17.37], [41.1, -1.74, 7.21, "Mo 2.47", 12.76, 5.1], [51.9, -2.21, 8.04, "Mo 2.78", 8.78, 8.31], [62.2, -2.7, 8.2, "O 3.01", 7.16, 9.78], [72.6, -3.19, 8.21, "O 2.99", 8.33, 8.57], [93.2, -4.17, 8.24, "O 3.33", 5.37, 11.48], [103.5, -4.67, 8.25, "O 3.65", 5.29, 11.53], [144.2, null, null, null, 4.82, 11.76], [311.1, null, null, null, 5.62, 7.77]]}}, "the_hardest_collision": {"about": "The step with the greatest force on the projectile, before anything had left. Its potential energy counts from the slab at rest and the projectile far away, and is a single point in each method on r²SCAN's structures. ", "fs": 29.3, "depth_Å": -1.47, "nearest_atom": "Mo", "distance_Å": 1.58, "r²SCAN_force_eV_per_Å": 56.6, "the_projectile's_kinetic_energy_eV": 2.65, "potential_energy_eV": {"r²SCAN": 17.37, "r²SCAN+rVV10": 17.15, "PBEsol": 16.37, "RPBE": 18.05}, "the_methods'_spread": "1.68 eV, which is 7% of the impact's energy"}, "starting_structure": {"about": "36 atoms at and beneath the first contact, relaxed in r²SCAN. All places are in Cartesian Å, with x and y from the aim, and z from the host's top. The line of flight crosses x = y = 0 at z = 0.00.", "cell": [[-9.076, 10.268, 0.0], [-6.353, -12.835, 0.0], [0.0, 0.0, 24.0]], "atoms": ["O -0.63 -1.66 1.12", "O -1.53 0.91 1.12", "O 3.91 0.91 1.12", "O 0.28 -4.22 1.12", "O -2.44 3.48 1.12", "O 3.00 3.48 1.12", "O 4.82 -1.66 1.12", "Mo -0.09 -0.03 0.00", "Mo -1.00 2.53 0.00", "Mo 0.81 -2.60 0.00", "Mo 4.44 2.53 0.00", "Mo 2.50 0.07 -0.08", "Mo -2.95 0.07 -0.08", "Mo 1.59 2.64 -0.08", "Mo -2.04 -2.50 -0.08", "Mo 3.40 -2.49 -0.08", "Mo -3.86 2.64 -0.08", "Mo -1.13 -5.06 -0.08", "Mo 0.68 5.21 -0.08", "Mo -1.04 -1.28 -2.22", "Mo -1.94 1.29 -2.22", "Mo 3.50 1.29 -2.22", "Mo -0.13 -3.84 -2.22", "Mo 4.41 -1.28 -2.22", "Mo 2.59 3.86 -2.22", "Mo -2.85 3.86 -2.22", "Mo 0.76 1.30 -2.27", "Mo 1.67 -1.27 -2.27", "Mo -0.14 3.87 -2.27", "Mo -3.77 -1.26 -2.27", "Mo 2.58 -3.83 -2.27", "Mo -2.87 -3.83 -2.27", "Mo 2.61 -0.01 -4.49", "Mo -0.13 0.01 -4.49", "Mo 0.78 -2.56 -4.49", "Mo -1.03 2.58 -4.49"]}, "run_times": ["r²SCAN relaxation in VASP (143 atoms): 10,318 s on 32 vCPUs (AMD EPYC).", "single points of a free atom or molecule in VASP, in several spin states (r²SCAN) (1 atoms): 32 s on 16 vCPUs (AMD EPYC).", "a leg of a r²SCAN trajectory in VASP, 3 runs (144 atoms): 8,136 to 12,417 s each on 32 vCPUs (AMD EPYC, Intel Xeon).", "single points in VASP (r²SCAN, r²SCAN+rVV10, PBEsol, RPBE), 2 runs (143 to 144 atoms): 1,731 to 2,116 s each on 32 vCPUs (Intel Xeon).", "single points of a free atom or molecule in VASP, in several spin states (r²SCAN, r²SCAN+rVV10, PBEsol, RPBE) (1 atoms): 54 s on 16 vCPUs (AMD EPYC).", "r²SCAN single point in VASP, with Bader's charges by critic2 (143 atoms): 1,373 s on 32 vCPUs (Intel Xeon)."]}